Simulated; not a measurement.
{"title": "Electromigration barriers: the Si interstitial in Ti5Si3", "crystal": {"formula": "Ti5Si3", "structure": "Mn5Si3 type", "space group": "P6_3/mcm (193)", "r²SCAN conventional cell's edges in Å, and its angles": [7.444, 7.444, 5.112, 90.0, 90.0, 120.0]}, "method": "Plane-wave PAW DFT in our DFT code, in a periodic cell of 144 sites, at the perfect crystal's lattice at 0 K, with no spin–orbit coupling or zero-point energy. The learned potential PET-MAD proposed the starting structures, and gives none of the values. Structures and vibrations are r²SCAN's, without spin, with 0.25 eV of Gaussian smearing and k-points about 0.24 Å⁻¹ apart. Energies are single points on an interpolated mesh that is three times as fine, extrapolated from 0.15 eV of smearing to none, each with a search for lower electronic and magnetic states at 0.41 Å⁻¹. PBEsol and RPBE take those structures, scaled to their own volumes of the crystal. The smooth cutoff's middle is 360 eV in r²SCAN and 360 eV in the others. Each energy is corrected to zero pressure, by r²SCAN's stress and bulk modulus. The vibrations of the saddle of hop 7 were run separately, in 16 minutes on an H100, and aren't among its listed runs.", "lab_check": "This method missed its lab check. The main method differed from the measured values of 12 energies of vacancies' formation and migration by 12% on average; 5 elements' activation energies of self-diffusion by 3% on average; 5 elements' diffusion coefficients at high temperatures by a factor of 6.9 on average (all too low); 7 tracers' activation energies in compounds by 27% on average (5 too high); and 4 tracers' diffusion coefficients in compounds by a factor of 110 on average (all too low). Those are in Al, Co, Cu, Mo, MoSi2, Ni2Si, Ni3Al, NiAl, TiAl and W, and we found no firm value for Ru, Rh or Ir. Only the compounds' tracers were outside our limits. Compounds were taken as exactly stoichiometric, though a slight excess of one element can move their energies by more than these misses.", "our_tests": "In r²SCAN, in five or six crystals of high symmetry, cells of over twice the size moved 24 single defects' formation energies by 2% on average (0.13 eV at most), and 10 vacancies' barriers by 2% (0.08 eV). One of those cells' 9 searches for an interstitial missed its lowest form, by 0.2 eV. Denser k-points moved such energies by under 1% on average, and prefactors by up to threefold. A second search, on another potential, repeated 20 of 20 defects' barriers, and VASP's single points differed on 13 by under 1% on average (0.04 eV at most). A search can still miss a lower form or route. ", "about": "As this defect travels it carries 1 Si atom with it. A migration barrier is the highest saddle of the lowest route found on which the defect advances without end, over the lowest form that has the same atoms, which needn't lie on that route. How much it carries depends on its number too, so the activation energy adds its formation energy, with atoms taken from or given to the bulk. That is an effective energy at 300 °C, with the chemical potentials that the bulk's single defects set at the exact composition. Rates are from classical harmonic transition-state theory, with the forms in equilibrium with each other, and are poor for barriers under about 0.15 eV. All methods use r²SCAN's vibrations of all the free atoms, in which any mode under 1.0 THz counts as that, but for a saddle's unstable one. Diffusion is that of a walk on the listed hops. A hop with no prefactor of its own takes that of r²SCAN's limiting one, and a form with no vibrations of its own takes the entropy of r²SCAN's lowest. The walk's count of parallel paths can be threefold off. The temperatures stand for a working chip, an accelerated test and the hottest step in making its wiring, at zero pressure. The current's force isn't calculated here. Lengths are in Å, volumes in Å³, charges in e and moments in μB. Directions have three indices. Bader charges are rough, and are left out where the program found their basins unstable.", "search": {"about": "The potential tried the extra atom's hops, alone and in exchange with a neighbour. The defect could have at most two further misplaced atoms or empty sites, within about 5 Å. It sought no saddle over 7 eV. r²SCAN screened the likely hops by single points, and refined the lowest routes by climbing-image elastic bands.", "on the potential": {"forms": 6, "elastic bands": 265}, "in r²SCAN": {"single points": 15, "relaxations": 10, "elastic bands": 13}}, "effective formation energy of its lowest form, eV": {"r²SCAN": 1.61, "PBEsol": 1.45, "RPBE": 1.46, "spread": "0.16 eV, or 10% of their mean size"}, "supercell": [[0.0, -12.8936, 0.0], [11.1662, -6.4468, 0.0], [0.0, 0.0, 15.3351]], "perfect crystal, in r²SCAN": {"Si": {}, "Ti": {}}, "forms, with energies over each method's lowest": [{"form": 1, "energy, eV": {"r²SCAN": 0.0, "PBEsol": 0.0, "RPBE": 0.0}, "in r²SCAN": {"parts": [{"part": "Si interstitial", "neighbours": {"Ti": "6 at 2.41"}}], "structure": {"elements, in order": "Si55Ti90", "positions": [[0.8049, -6.4468, 3.8267], [9.7229, -8.9466, 1.2638], [5.9744, -10.3482, 1.2778], [5.1806, -8.9732, 3.8267], [8.9064, -10.361, 3.8813], [10.3832, -12.8936, 1.2777], [0.8033, -6.4468, 8.9461], [9.7068, -8.9745, 6.389], [5.9839, -10.3644, 6.3991], [5.1814, -8.9744, 8.9462], [8.9044, -10.3643, 8.9361], [10.3647, -12.8936, 6.3992], [0.8356, -6.4467, 14.0712], [9.7076, -8.9731, 11.5082], [5.9817, -10.3608, 11.4538], [5.1651, -8.9464, 14.0712], [8.9136, -10.3482, 14.0577], [10.3685, -12.8935, 11.4538], [8.2523, -6.4468, 3.8393], [5.9745, -15.4389, 1.2775], [2.2637, -3.9208, 1.2831], [1.4569, -2.5235, 3.8394], [5.1806, -3.9205, 3.8268], [6.6387, -6.4468, 1.2832], [8.2513, -6.4468, 8.9394], [5.9838, -15.4229, 6.3991], [2.2646, -3.9225, 6.3957], [1.4575, -2.5244, 8.9394], [5.1814, -3.9191, 8.9461], [6.637, -6.4469, 6.3956], [8.2494, -6.4468, 14.0519], [5.9819, -15.4262, 11.4538], [2.2651, -3.9233, 11.4958], [1.4583, -2.5259, 14.0519], [5.1652, -3.947, 14.0712], [6.6358, -6.4468, 11.4958], [4.5195, -12.8936, 3.8813], [2.2636, -8.9727, 1.2831], [9.7229, -16.8407, 1.2637], [8.9063, -15.4263, 3.8813], [1.4568, -10.3701, 3.8394], [2.8863, -12.8936, 1.2639], [4.5236, -12.8936, 8.9361], [2.2646, -8.9712, 6.3956], [9.7068, -16.8127, 6.3889], [8.9044, -15.4229, 8.9359], [1.4574, -10.3692, 8.9393], [2.9186, -12.8936, 6.3889], [4.5048, -12.8935, 14.0574], [2.265, -8.9701, 11.4957], [9.7076, -16.8141, 11.5082], [8.9136, -15.439, 14.0574], [1.4582, -10.3676, 14.0519], [2.9171, -12.8935, 11.5083], [-3.7222, 6.4468, 0.0], [7.4512, -8.5933, 2.5639], [0.0036, -4.2957, 0.0], [-0.0014, -4.2905, 2.5639], [7.4439, -8.5915, 0.0001], [9.3071, -12.8937, 3.8592], [8.429, -11.1877, 1.3845], [4.6432, -8.0424, 1.2925], [6.5126, -11.2803, 3.8593], [10.2416, -8.0483, 3.8403], [1.8795, -6.4468, 1.2925], [7.4441, -8.5937, 7.6675], [0.0085, -4.3001, 5.1197], [0.0018, -4.2968, 7.6676], [7.4379, -8.5896, 5.1197], [9.303, -12.8936, 8.94], [8.3736, -11.2838, 6.3952], [4.6504, -8.0548, 6.3886], [6.5146, -11.2836, 8.94], [10.2378, -8.0548, 8.9464], [1.8654, -6.4468, 6.3886], [7.4371, -8.5933, 12.7712], [0.0023, -4.2894, 10.2154], [0.0055, -4.3027, 12.7713], [7.4502, -8.5894, 10.2153], [9.4139, -12.8935, 13.9507], [8.3754, -11.2802, 11.4761], [4.6465, -8.0481, 11.4947], [6.459, -11.1875, 13.9506], [10.2449, -8.0424, 14.0425], [1.8728, -6.4467, 11.4947], [3.7164, -2.1441, 2.5639], [7.444, -4.3022, -0.0001], [7.4511, -4.3003, 2.5638], [3.7183, -2.151, 0.0], [5.5856, -6.4469, 3.8382], [4.6432, -4.8512, 1.2925], [0.9302, -1.6113, 1.2818], [2.7902, -4.8328, 3.8381], [6.5126, -14.5069, 3.859], [9.3056, -6.4468, 1.2818], [3.7203, -2.1499, 7.6676], [7.4379, -4.3042, 5.1197], [7.4441, -4.3, 7.6675], [3.7197, -2.1574, 5.1198], [5.5828, -6.4468, 8.9458], [4.6504, -4.8389, 6.3887], [0.9304, -1.6115, 6.3892], [2.7917, -4.8354, 8.9459], [6.5147, -14.5035, 8.94], [9.3055, -6.4468, 6.3892], [3.7234, -2.1562, 12.7712], [7.4502, -4.3041, 10.2153], [7.4371, -4.3003, 12.7711], [3.7136, -2.1467, 10.2154], [5.5825, -6.4467, 14.0533], [4.6466, -4.8453, 11.4947], [0.9318, -1.6139, 11.4969], [2.7917, -4.8355, 14.0533], [6.459, -14.5996, 13.9506], [9.3025, -6.4468, 11.4969], [-0.0015, -8.6031, 2.5638], [3.7182, -10.7424, 0.0], [3.7162, -10.7495, 2.5639], [0.0036, -8.5978, -0.0001], [1.8491, -12.8936, 3.8403], [0.9302, -11.2823, 1.2818], [8.429, -14.5995, 1.3845], [10.2415, -17.739, 3.8402], [2.7902, -8.0608, 3.8381], [5.474, -12.8936, 1.3845], [0.0018, -8.5968, 7.6675], [3.7197, -10.7362, 5.1197], [3.7203, -10.7436, 7.6675], [0.0084, -8.5935, 5.1197], [1.8567, -12.8936, 8.9464], [0.9303, -11.2822, 6.3892], [8.3736, -14.5035, 6.3951], [10.2378, -17.7325, 8.9464], [2.7917, -8.0582, 8.9458], [5.5852, -12.8937, 6.3952], [0.0055, -8.5908, 12.7711], [3.7135, -10.7468, 10.2153], [3.7233, -10.7372, 12.7711], [0.0023, -8.6042, 10.2153], [1.8424, -12.8935, 14.0425], [0.9318, -11.2796, 11.4968], [8.3756, -14.507, 11.4758], [10.2448, -17.7448, 14.0425], [2.7917, -8.058, 14.0533], [5.5812, -12.8935, 11.476]]}}}, {"form": 2, "energy, eV": {"r²SCAN": 3.32, "PBEsol": 3.21, "RPBE": 3.14}, "in r²SCAN": {"parts": [{"part": "Si interstitial", "neighbours": {"Si": "1 at 2.29, 1 at 2.33, 2 at 2.81", "Ti": "1 at 2.32, 2 at 2.60, 2 at 2.81"}}], "dumbbell": "Si and Ti share Ti's site, 2.32 Å apart.", "other atoms far off any site, with that distance": [["Ti", 1.41]]}}, {"form": 3, "energy, eV": {"r²SCAN": 3.96, "PBEsol": 3.96, "RPBE": 3.75}, "in r²SCAN": {"parts": [{"part": "Si interstitial", "neighbours": {"Si": "1 at 2.11, 1 at 2.33", "Ti": "1 at 2.29, 2 at 2.44, 2 at 2.66, 1 at 2.77"}}], "dumbbell": "Si and Si share Si's site, 2.11 Å apart along about ⟨001⟩.", "other atoms far off any site, with that distance": [["Si", 1.06]]}}], "hops, with energies likewise": [{"hop": 1, "from form": 1, "to form": 1, "moves": ["Si goes 2.56 Å along about ⟨001⟩"], "saddle, eV": {"r²SCAN": 2.52, "PBEsol": 2.5, "RPBE": 2.37}, "r²SCAN Vineyard prefactor from form 1, THz": 320.0}, {"hop": 2, "from form": 2, "to form": 1, "moves": ["Si goes 2.53 Å along about ⟨20-1⟩", "Ti goes 1.44 Å along about ⟨101⟩, from off the sites to Ti's site"], "saddle, eV": {"r²SCAN": 3.89, "PBEsol": 3.85, "RPBE": 3.68}}, {"hop": 3, "from form": 2, "to form": 2, "moves": ["Si goes 1.63 Å, from off the sites to Si's site", "Si goes 1.63 Å, from Si's site to off the sites", "Ti goes 1.36 Å along about ⟨101⟩, from off the sites to Ti's site", "Ti goes 1.36 Å along about ⟨10-1⟩, from Ti's site to off the sites"], "saddle, eV": {"r²SCAN": 3.97, "PBEsol": 3.96, "RPBE": 3.75}}, {"hop": 4, "from form": 3, "to form": 2, "moves": ["Ti goes 0.96 Å, from Ti's site to off the sites", "Si goes 0.88 Å", "Si goes 0.76 Å, from off the sites to Si's site"], "saddle, eV": {"r²SCAN": 3.96, "PBEsol": 3.96, "RPBE": 3.75}, "note": "Its highest point is an end."}, {"hop": 5, "from form": 2, "to form": 2, "moves": ["Si goes 2.76 Å along about ⟨201⟩", "Ti goes 1.28 Å along about ⟨101⟩, from off the sites to Ti's site", "Ti swings aside and back", "Ti goes 1.28 Å along about ⟨101⟩, from Ti's site to off the sites"], "saddle, eV": {"r²SCAN": 4.59, "PBEsol": 4.59, "RPBE": 4.4}, "r²SCAN Vineyard prefactor from form 1, THz": 280.0}, {"hop": 6, "from form": 3, "to form": 3, "moves": ["Si goes 1.86 Å along about ⟨02-1⟩", "Ti swings aside and back", "Si goes 1.01 Å along about ⟨001⟩, from off the sites to Si's site", "Si goes 1.01 Å along about ⟨001⟩, from Si's site to off the sites"], "saddle, eV": {"r²SCAN": 4.59, "PBEsol": 4.59, "RPBE": 4.4}, "r²SCAN Vineyard prefactor from form 1, THz": 280.0}, {"hop": 7, "from form": 2, "to form": 1, "moves": ["Si goes 3.05 Å, from Si's site to off the sites", "Si goes 2.15 Å along about ⟨20-1⟩, from off the sites to Si's site", "Ti goes 1.4 Å along about ⟨101⟩, from off the sites to Ti's site"], "saddle, eV": {"r²SCAN": 4.65, "PBEsol": 4.61, "RPBE": 4.33}, "r²SCAN Vineyard prefactor from form 1, THz": 91.0}], "directions": {"in the basal plane": {"the hops in one period of r²SCAN's route, each in some orientation and sense": [5, 2, 2], "limiting hop": {"r²SCAN": 5, "PBEsol": 5, "RPBE": 7}, "migration barrier, eV": {"r²SCAN": 4.59, "PBEsol": 4.59, "RPBE": 4.33, "spread": "0.27 eV, or 6% of their mean size"}, "activation energy, with its formation, eV": {"r²SCAN": 6.19, "PBEsol": 6.04, "RPBE": 5.79, "spread": "0.40 eV, or 7% of their mean size"}, "r²SCAN migration volume": 4.8, "rates": {"r²SCAN unstable mode, i THz": 1.1, "r²SCAN Vineyard prefactor from form 1, in the fixed cell, THz": 280.0, "prefactor with thermal expansion, as used, THz": 1100.0, "prefactor in a method with another limiting hop or lowest form, from r²SCAN's vibrations of those, with thermal expansion, as used, THz": {"RPBE": 800.0}, "log10 of the passages over one such saddle each way, per second, over the number of defects in the lowest form": {"100 °C": {"r²SCAN": -46.9, "PBEsol": -47.0, "RPBE": -43.5, "spread": 3.5}, "300 °C": {"r²SCAN": -25.3, "PBEsol": -25.3, "RPBE": -23.1, "spread": 2.2}, "400 °C": {"r²SCAN": -19.3, "PBEsol": -19.3, "RPBE": -17.5, "spread": 1.8}}}, "log10 of the defect's own diffusion coefficient at 300 °C, in cm²/s": {"r²SCAN": -39.0, "PBEsol": -38.9, "RPBE": -36.8}, "limiting saddle, in r²SCAN": {"moving atoms": [{"element": "Si", "off the straight line": 1.25, "neighbours": {"Si": "2 at 2.27", "Ti": "1 at 2.31, 2 at 2.62, 2 at 2.65"}}, {"element": "Ti", "off the straight line": 0.08, "neighbours": {"Si": "1 at 2.52, 1 at 2.65, 1 at 2.67, 1 at 2.75, 1 at 2.78, 1 at 3.00", "Ti": "2 at 3.11, 1 at 3.13, 5 at 3.14 to 3.16, 1 at 3.18"}}, {"element": "Ti", "off the straight line": 1.41, "neighbours": {"Si": "1 at 2.31, 2 at 2.40, 2 at 2.74", "Ti": "2 at 2.46, 2 at 2.85"}, "moment": 0.45}, {"element": "Ti", "off the straight line": 0.08, "neighbours": {"Si": "1 at 2.52, 1 at 2.65, 1 at 2.67, 1 at 2.75, 1 at 2.78, 1 at 3.00", "Ti": "2 at 3.11, 1 at 3.13, 5 at 3.14 to 3.16, 1 at 3.18"}}], "structure": {"elements, in order": "Si55Ti90", "positions": [[0.8663, -6.6411, 3.5855], [9.717, -9.0054, 1.167], [6.0154, -10.3923, 1.2971], [5.251, -9.0098, 3.8593], [8.9579, -10.3188, 3.8203], [10.4074, -12.9244, 1.3244], [0.7588, -6.4775, 8.8989], [9.5644, -8.9054, 6.8494], [6.0412, -10.3949, 6.3478], [5.148, -8.9834, 9.0363], [8.9065, -10.3415, 8.8906], [10.2999, -13.088, 6.638], [0.8119, -6.4786, 14.0368], [9.7032, -9.0116, 11.5524], [5.982, -10.3894, 11.5064], [5.177, -8.9954, 14.0564], [8.9184, -10.3881, 14.0869], [10.3543, -12.9253, 11.5216], [8.2039, -6.4292, 3.8026], [6.0182, -15.4303, 1.1871], [2.2597, -3.8948, 1.3328], [1.6017, -2.4587, 3.3741], [5.125, -3.9481, 3.8756], [6.6153, -6.4654, 1.2823], [8.2185, -6.4525, 8.957], [5.9152, -15.4566, 6.3641], [2.2084, -3.8719, 6.4032], [1.4492, -2.5585, 9.056], [5.1508, -3.9455, 8.9263], [6.6165, -6.4593, 6.3731], [8.2374, -6.4731, 14.0263], [5.9892, -15.4421, 11.502], [2.2478, -3.9413, 11.4715], [1.463, -2.5648, 14.0059], [5.1841, -3.9426, 14.0521], [6.6287, -6.465, 11.5108], [4.5498, -12.906, 3.8503], [2.2686, -9.0159, 1.2663], [9.6824, -16.8466, 1.2453], [8.8819, -15.46, 3.8393], [1.4745, -10.3938, 3.8548], [2.9477, -12.8993, 1.2664], [4.5509, -12.9121, 8.9411], [2.2844, -9.0131, 6.3841], [9.6917, -16.8407, 6.3686], [8.8976, -15.4627, 8.9571], [1.4838, -10.3998, 8.9782], [2.9624, -12.8759, 6.4207], [4.5375, -12.9119, 14.0477], [2.258, -9.005, 11.4974], [9.7014, -16.846, 11.4763], [8.9082, -15.4518, 14.0611], [1.4648, -10.3992, 14.0822], [2.9287, -12.9199, 11.5321], [11.1655, -11.6419, 5.1115], [7.4794, -8.5948, 2.5291], [0.0394, -4.3411, -0.0004], [0.0091, -4.3047, 2.6452], [7.4259, -8.6107, -0.0155], [8.418, -11.2951, 1.3189], [4.6596, -8.1005, 1.2871], [6.5764, -11.3114, 3.8483], [10.3298, -7.7634, 3.4111], [1.9136, -6.4602, 1.2091], [7.3067, -8.5827, 7.7237], [0.0002, -2.8829, 5.1119], [-0.0091, -4.3048, 7.578], [7.584, -8.6116, 5.1344], [9.2526, -12.907, 9.0143], [8.4792, -11.2575, 6.3426], [4.665, -8.0983, 6.4185], [6.5198, -11.2879, 8.9505], [10.2367, -8.0187, 9.1548], [1.8987, -6.521, 6.3981], [7.4355, -8.63, 12.7867], [-0.0393, -4.3411, 10.2236], [0.0, -4.3372, 12.7792], [7.445, -8.6142, 10.2611], [9.3137, -12.9198, 14.0743], [8.3676, -11.3145, 11.5094], [4.6414, -8.0781, 11.5316], [6.5275, -11.3049, 14.0594], [10.2391, -8.0778, 14.0223], [1.8525, -6.473, 11.4841], [3.8594, -2.1359, 2.4998], [7.4391, -4.339, -0.0202], [7.3904, -4.2929, 2.5415], [3.7211, -2.1675, -0.0377], [5.5576, -6.4678, 3.8217], [4.6464, -4.8412, 1.2729], [0.9295, -1.5719, 1.0685], [2.6872, -4.8107, 3.8808], [6.5013, -14.5451, 3.8049], [9.2678, -6.4663, 1.2202], [3.6868, -2.1479, 7.6942], [7.4126, -4.316, 5.11], [7.4255, -4.3194, 7.6615], [3.5823, -2.1648, 5.089], [5.5487, -6.4637, 8.9527], [4.5899, -4.8646, 6.3751], [0.8362, -1.3159, 6.8119], [2.7482, -4.8482, 8.9044], [6.5066, -14.5472, 8.9363], [9.2991, -6.4543, 6.3363], [3.7307, -2.1832, 12.7717], [7.4155, -4.3187, 10.2193], [7.4445, -4.3155, 12.7695], [3.7403, -2.1639, 10.2388], [5.5667, -6.4681, 14.0623], [4.6387, -4.8581, 11.4991], [0.9271, -1.631, 11.5359], [2.7985, -4.8677, 14.049], [6.5248, -14.5249, 14.0269], [9.293, -6.476, 11.5139], [-0.0179, -8.7128, 2.5317], [3.7507, -10.7655, 0.0041], [3.7408, -10.7662, 2.562], [0.003, -8.6163, -0.0097], [1.8671, -12.9012, 3.8872], [0.9103, -11.3396, 1.3105], [8.3956, -14.5193, 1.2781], [10.2267, -17.7156, 3.8118], [2.8575, -8.128, 3.8462], [5.6174, -12.9105, 1.2707], [0.018, -8.7128, 7.6917], [3.7537, -10.7627, 5.1134], [3.7758, -10.7396, 7.6819], [0.0, -8.6188, 5.1117], [1.8984, -12.913, 9.0031], [0.9396, -11.2687, 6.4118], [8.3087, -14.5749, 6.3772], [10.256, -17.7865, 8.9129], [2.7705, -8.0724, 8.9453], [5.6086, -12.9146, 6.4016], [0.0, -8.6376, 12.7792], [3.7271, -10.7858, 10.2437], [3.7216, -10.7623, 12.789], [-0.003, -8.6163, 10.2331], [1.8732, -12.9228, 14.0444], [0.9273, -11.3206, 11.5152], [8.3739, -14.5339, 11.5059], [10.2389, -17.7674, 14.0433], [2.7922, -8.0871, 14.0526], [5.5995, -12.9148, 11.4961], [9.2673, -12.9679, 3.8252]]}}}, "along c": {"the hops in one period of r²SCAN's route, each in some orientation and sense": [1, 1], "limiting hop": {"r²SCAN": 1, "PBEsol": 1, "RPBE": 1}, "migration barrier, eV": {"r²SCAN": 2.52, "PBEsol": 2.5, "RPBE": 2.37, "spread": "0.15 eV, or 6% of their mean size"}, "activation energy, with its formation, eV": {"r²SCAN": 4.13, "PBEsol": 3.95, "RPBE": 3.84, "spread": "0.29 eV, or 7% of their mean size"}, "r²SCAN migration volume": 3.8, "rates": {"r²SCAN unstable mode, i THz": 6.9, "r²SCAN Vineyard prefactor from form 1, in the fixed cell, THz": 320.0, "prefactor with thermal expansion, as used, THz": 980.0, "log10 of the passages over one such saddle each way, per second, over the number of defects in the lowest form": {"100 °C": {"r²SCAN": -19.1, "PBEsol": -18.8, "RPBE": -17.0, "spread": 2.1}, "300 °C": {"r²SCAN": -7.2, "PBEsol": -7.0, "RPBE": -5.9, "spread": 1.3}, "400 °C": {"r²SCAN": -3.9, "PBEsol": -3.7, "RPBE": -2.8, "spread": 1.1}}}, "log10 of the defect's own diffusion coefficient at 300 °C, in cm²/s": {"r²SCAN": -22.4, "PBEsol": -22.2, "RPBE": -21.0}, "limiting saddle, in r²SCAN": {"moving atoms": [{"element": "Si", "off the straight line": 0.0, "neighbours": {"Ti": "3 at 2.31"}}], "structure": {"elements, in order": "Si55Ti90", "positions": [[0.799, -6.4468, 3.8261], [9.7912, -8.8279, 1.278], [5.9809, -10.3593, 1.278], [5.1836, -8.9784, 3.8261], [8.909, -10.3565, 3.8883], [10.3717, -12.8935, 1.2778], [0.8043, -6.4468, 8.9455], [9.7061, -8.9757, 6.3851], [5.9859, -10.368, 6.3816], [5.1808, -8.9736, 8.9454], [8.9013, -10.3695, 8.9454], [10.3604, -12.8936, 6.3815], [0.799, -6.4468, 14.0649], [9.7061, -8.9757, 11.5058], [5.9859, -10.3681, 11.5094], [5.1836, -8.9784, 14.0647], [8.909, -10.3565, 14.0024], [10.3604, -12.8937, 11.5091], [8.2576, -6.4468, 3.8504], [5.9801, -15.4291, 1.2779], [2.2683, -3.9288, 1.278], [1.4542, -2.5188, 3.8504], [5.1835, -3.9154, 3.8259], [6.6296, -6.4469, 1.2778], [8.2464, -6.4469, 8.9455], [5.9859, -15.4192, 6.3817], [2.2637, -3.9209, 6.3978], [1.4599, -2.5286, 8.9454], [5.1809, -3.92, 8.9454], [6.6387, -6.4468, 6.3975], [8.2576, -6.4468, 14.0407], [5.986, -15.4192, 11.5093], [2.2637, -3.9209, 11.4933], [1.4542, -2.5188, 14.0402], [5.1835, -3.9154, 14.0648], [6.6387, -6.4468, 11.4932], [4.5144, -12.8937, 3.8884], [2.2682, -8.9649, 1.2779], [9.7908, -16.9581, 1.278], [8.9088, -15.4306, 3.8879], [1.4542, -10.3747, 3.8503], [2.7497, -12.8934, 1.2777], [4.5295, -12.8936, 8.9455], [2.2637, -8.9728, 6.3975], [9.7061, -16.8116, 6.3852], [8.9014, -15.4177, 8.9453], [1.4599, -10.3651, 8.9454], [2.92, -12.8936, 6.3849], [4.5144, -12.8937, 14.0026], [2.2637, -8.9727, 11.4933], [9.7061, -16.8117, 11.5058], [8.9089, -15.4307, 14.0028], [1.4542, -10.3747, 14.0406], [2.92, -12.8936, 11.5057], [-3.7227, 6.4482, 1.278], [7.453, -8.5824, 2.557], [0.0073, -4.2832, -0.0013], [0.0073, -4.2833, 2.5571], [7.4531, -8.5825, -0.0011], [9.29, -12.8935, 3.778], [8.6023, -10.8889, 1.2778], [4.6376, -8.0327, 1.2779], [6.5213, -11.2952, 3.7781], [10.2379, -8.0546, 3.8442], [1.8914, -6.4469, 1.2779], [7.4448, -8.5994, 7.6679], [0.0102, -4.3015, 5.1179], [-0.0037, -4.2992, 7.668], [7.4359, -8.5888, 5.1178], [9.3051, -12.8936, 8.9454], [8.3725, -11.2854, 6.3927], [4.6522, -8.0579, 6.3892], [6.5135, -11.2818, 8.9455], [10.237, -8.0561, 8.9455], [1.8618, -6.4468, 6.3894], [7.4359, -8.5888, 12.7731], [-0.0037, -4.2991, 10.2229], [0.0101, -4.3016, 12.773], [7.4448, -8.5995, 10.223], [9.2899, -12.8936, 14.1127], [8.3725, -11.2855, 11.4982], [4.6522, -8.0579, 11.5016], [6.5213, -11.2953, 14.1129], [10.2378, -8.0547, 14.0468], [1.8617, -6.4468, 11.5016], [3.7057, -2.148, 2.5571], [7.4529, -4.3112, -0.0011], [7.4529, -4.3113, 2.557], [3.7057, -2.1481, -0.0012], [5.593, -6.4469, 3.8302], [4.6373, -4.8615, 1.2779], [0.941, -1.6297, 1.2778], [2.7865, -4.8265, 3.8304], [6.521, -14.4922, 3.7781], [9.2843, -6.4464, 1.278], [3.7249, -2.1464, 7.668], [7.4359, -4.3047, 5.1178], [7.4448, -4.2942, 7.6679], [3.7201, -2.1597, 5.1179], [5.5808, -6.4468, 8.9454], [4.6522, -4.8358, 6.3893], [0.9286, -1.6085, 6.3972], [2.7926, -4.8371, 8.9455], [6.5135, -14.5054, 8.9455], [9.3088, -6.4468, 6.3972], [3.7201, -2.1596, 12.773], [7.4449, -4.2942, 10.2229], [7.4359, -4.3048, 12.7731], [3.7249, -2.1465, 10.2229], [5.593, -6.4469, 14.0606], [4.6521, -4.8358, 11.5015], [0.9286, -1.6085, 11.4936], [2.7865, -4.8265, 14.0606], [6.521, -14.4923, 14.1128], [9.3088, -6.4469, 11.4938], [0.0071, -8.61, 2.5569], [3.7061, -10.7458, -0.0011], [3.7061, -10.7458, 2.5569], [0.0071, -8.6101, -0.0012], [1.8566, -12.8936, 3.844], [0.9405, -11.2638, 1.2779], [8.6008, -14.8972, 1.2777], [10.2378, -17.7325, 3.8442], [2.7866, -8.0671, 3.8302], [5.129, -12.8943, 1.278], [-0.0036, -8.5945, 7.6679], [3.7201, -10.7341, 5.1178], [3.7249, -10.7472, 7.6679], [0.01, -8.5921, 5.1178], [1.8582, -12.8936, 8.9454], [0.9286, -11.2851, 6.3971], [8.3726, -14.5018, 6.3925], [10.237, -17.7311, 8.9455], [2.7926, -8.0566, 8.9454], [5.5872, -12.8936, 6.3927], [0.01, -8.5921, 12.7731], [3.7249, -10.7472, 10.223], [3.7201, -10.7342, 12.7731], [-0.0037, -8.5946, 10.223], [1.8565, -12.8936, 14.0466], [0.9287, -11.285, 11.4938], [8.3726, -14.5019, 11.4983], [10.2379, -17.7326, 14.0467], [2.7866, -8.0671, 14.0607], [5.5872, -12.8937, 11.4983]]}}}}, "for reference, copper's vacancy, calculated alike": {"migration barrier, eV": {"r²SCAN": 0.81, "PBEsol": 0.82, "RPBE": 0.69}, "activation energy, with its formation, eV": {"r²SCAN": 1.96, "PBEsol": 2.07, "RPBE": 1.68}}, "doubts": ["Some of these results are doubtful; see the notes after them."], "notes_on_the_results": {"doubts": ["The search found other magnetic states, lower by up to 0.16 eV in r²SCAN and 0.02 eV in RPBE. Their energies are used, but their structures weren't relaxed again. r²SCAN tends to overstate metals' magnetism."]}, "run_times": ["r²SCAN relaxation of the crystal, and its stresses in each functional, in our DFT code (16 atoms): 143 s on 16 vCPUs (AMD EPYC).", "r²SCAN relaxation in our DFT code, 2 runs (144 to 145 atoms): 18 to 110 s each on 16 vCPUs (AMD EPYC).", "r²SCAN single point, with a search for lower electronic states, in our DFT code (144 atoms): 636 s on 16 vCPUs (AMD EPYC).", "PBEsol single point, with a search for lower electronic states, in our DFT code (144 atoms): 350 s on 16 vCPUs (AMD EPYC).", "RPBE single point, with a search for lower electronic states, in our DFT code (144 atoms): 393 s on 16 vCPUs (AMD EPYC).", "r²SCAN vibrations in our DFT code, 6 runs (144 to 145 atoms): 18 to 726 s each on one H200.", "search for forms and paths on a learned potential (145 atoms): 7,996 s on 16 vCPUs (AMD EPYC).", "r²SCAN single points on proposed structures in our DFT code, 3 runs (145 atoms): 16 to 19 s each on one H200.", "r²SCAN relaxation in our DFT code, 9 runs (145 atoms): 9 to 13 s each on one H200.", "r²SCAN climbing-image elastic band in our DFT code, 13 runs (145 atoms): 20 to 65 s each on one H200.", "r²SCAN single point, with a search for lower electronic states, in our DFT code, 9 runs (145 atoms): 27 to 64 s each on one H200.", "PBEsol single point, with a search for lower electronic states, in our DFT code, 9 runs (145 atoms): 16 to 27 s each on one H200.", "RPBE single point, with a search for lower electronic states, in our DFT code, 9 runs (145 atoms): 16 to 37 s each on one H200."]}